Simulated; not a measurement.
{"series": "Wet etching by water, with 3 further water molecules: Ge–OH, with H or GeH₃ on the centre", "what_changes": "the number of GeH₃ groups on the centre", "about": "These values are gathered from the members' own records, and the series may have further members that aren't given here. A pair of members is compared in the methods that have both. The methods disagree on it if two put it in opposite orders, each by more than any stated margin, and it's otherwise too close to tell if one is within that margin. Signs are counted likewise. A percentage is null where the mean size is within the margin. Agreement between methods doesn't show that they're right.", "quantities": [{"quantity": "the free-energy barrier at 25 °C, in kJ/mol, as the largest rise from the separate reactants, their complex or an intermediate", "methods_and_checks": ["Each cluster is a free molecule, whose name gives the bond that breaks after a dash, or as atoms 1 and 2 of its SMILES, and one step's rate isn't a film's etch rate. The functionals' values are def2-TZVPD single points by PySCF 2.15.1, in SMD water unless another continuum is named, on B3LYP-D4's structures, which a learned potential proposed, and with B3LYP-D4's vibrations. Any CCSD(T) is Psi4 1.11's DLPNO, with MP2's correction to the basis limit and ωB97M-V's solvation. The separate reactants are the cluster alone, and the etchant with its waters, each at 1 mol/L but for water, which is pure. Every method's barrier is along the path whose top is the lowest found by ωB97M-V, though it may start from a minimum beside that path, and every method's highest free energy is on that same path, which needn't be the lowest by the other methods. These calculations missed their check against measurements. ωB97M-V's barriers are 13 kJ/mol (17%) off on average for molecules in water, and order 49 of 53 clearly different pairs rightly, but its differences are about as far off as the measured ones are large. Against films' etch rates it's 27 kJ/mol (30%) off for Si, Ge and their compounds, and 44 (54%) too low for metals' oxides. It orders only 24 of 35 clear pairs of films rightly, and wrongly makes nitride faster than silica in dilute HF, and Ge slower than Si in H₂O₂."], "members": [{"member": "GeH₃–OH", "note": "Associative.", "ωB97M-V": 99.7, "PBE0-D3(BJ)": 91.6, "r²SCAN-D4": 83.2, "LC-ωPBE-D3(BJ)": 98.3, "CCSD(T)": 114.7, "ωB97M-V in C-PCM": 102.7}, {"member": "GeH₂(GeH₃)–OH", "note": "Associative.", "ωB97M-V": 101.8, "PBE0-D3(BJ)": 97.1, "r²SCAN-D4": 89.9, "LC-ωPBE-D3(BJ)": 101.3, "ωB97M-V in C-PCM": 108.5}, {"member": "GeH(GeH₃)₂–OH", "note": "Associative.", "ωB97M-V": 101.5, "PBE0-D3(BJ)": 98.2, "r²SCAN-D4": 91.5, "LC-ωPBE-D3(BJ)": 100.9, "ωB97M-V in C-PCM": 108.8}, {"member": "Ge(GeH₃)₃–OH", "note": "Associative.", "ωB97M-V": 106.8, "PBE0-D3(BJ)": 107.8, "r²SCAN-D4": 99.6, "LC-ωPBE-D3(BJ)": 108.3, "ωB97M-V in C-PCM": 113.4}], "agreement": {"margin": 4.0, "all methods": {"on_each_member's_sign": {"agree": 4, "disagree": 0}, "on_each_pair's_order": {"agree": 3, "disagree": 0, "too_close_to_tell": 3}}, "PBE0-D3(BJ) against ωB97M-V": {"on_each_member's_sign": {"agree": 4, "disagree": 0}, "on_each_pair's_order": {"agree": 3, "disagree": 0, "too_close_to_tell": 3}, "mean_difference": -3.78, "mean_absolute_difference_as_percent_of_the_mean_size": 4.2, "mean_absolute_difference_in_changes_between_members_as_percent_of_their_mean_size": null}, "r²SCAN-D4 against ωB97M-V": {"on_each_member's_sign": {"agree": 4, "disagree": 0}, "on_each_pair's_order": {"agree": 3, "disagree": 0, "too_close_to_tell": 3}, "mean_difference": -11.4, "mean_absolute_difference_as_percent_of_the_mean_size": 11.1, "mean_absolute_difference_in_changes_between_members_as_percent_of_their_mean_size": null}, "LC-ωPBE-D3(BJ) against ωB97M-V": {"on_each_member's_sign": {"agree": 4, "disagree": 0}, "on_each_pair's_order": {"agree": 3, "disagree": 0, "too_close_to_tell": 3}, "mean_difference": -0.25, "mean_absolute_difference_as_percent_of_the_mean_size": 1.0, "mean_absolute_difference_in_changes_between_members_as_percent_of_their_mean_size": null}, "ωB97M-V in C-PCM against ωB97M-V": {"on_each_member's_sign": {"agree": 4, "disagree": 0}, "on_each_pair's_order": {"agree": 3, "disagree": 0, "too_close_to_tell": 3}, "mean_difference": 5.9, "mean_absolute_difference_as_percent_of_the_mean_size": 5.8, "mean_absolute_difference_in_changes_between_members_as_percent_of_their_mean_size": null}}}, {"quantity": "the path's highest free energy above the separate reactants at 25 °C, in kJ/mol", "methods_and_checks": ["Each cluster is a free molecule, whose name gives the bond that breaks after a dash, or as atoms 1 and 2 of its SMILES, and one step's rate isn't a film's etch rate. The functionals' values are def2-TZVPD single points by PySCF 2.15.1, in SMD water unless another continuum is named, on B3LYP-D4's structures, which a learned potential proposed, and with B3LYP-D4's vibrations. Any CCSD(T) is Psi4 1.11's DLPNO, with MP2's correction to the basis limit and ωB97M-V's solvation. The separate reactants are the cluster alone, and the etchant with its waters, each at 1 mol/L but for water, which is pure. Every method's barrier is along the path whose top is the lowest found by ωB97M-V, though it may start from a minimum beside that path, and every method's highest free energy is on that same path, which needn't be the lowest by the other methods. These calculations missed their check against measurements. ωB97M-V's barriers are 13 kJ/mol (17%) off on average for molecules in water, and order 49 of 53 clearly different pairs rightly, but its differences are about as far off as the measured ones are large. Against films' etch rates it's 27 kJ/mol (30%) off for Si, Ge and their compounds, and 44 (54%) too low for metals' oxides. It orders only 24 of 35 clear pairs of films rightly, and wrongly makes nitride faster than silica in dilute HF, and Ge slower than Si in H₂O₂."], "members": [{"member": "GeH₃–OH", "ωB97M-V": 99.7, "PBE0-D3(BJ)": 91.6, "r²SCAN-D4": 83.2, "LC-ωPBE-D3(BJ)": 98.3, "CCSD(T)": 114.7, "ωB97M-V in C-PCM": 102.7}, {"member": "GeH₂(GeH₃)–OH", "ωB97M-V": 101.8, "PBE0-D3(BJ)": 97.1, "r²SCAN-D4": 89.9, "LC-ωPBE-D3(BJ)": 101.3, "ωB97M-V in C-PCM": 108.5}, {"member": "GeH(GeH₃)₂–OH", "ωB97M-V": 101.5, "PBE0-D3(BJ)": 98.2, "r²SCAN-D4": 91.5, "LC-ωPBE-D3(BJ)": 100.9, "ωB97M-V in C-PCM": 108.8}, {"member": "Ge(GeH₃)₃–OH", "ωB97M-V": 106.8, "PBE0-D3(BJ)": 107.8, "r²SCAN-D4": 99.6, "LC-ωPBE-D3(BJ)": 108.3, "ωB97M-V in C-PCM": 113.4}], "agreement": {"margin": 4.0, "all methods": {"on_each_member's_sign": {"agree": 4, "disagree": 0}, "on_each_pair's_order": {"agree": 3, "disagree": 0, "too_close_to_tell": 3}}, "PBE0-D3(BJ) against ωB97M-V": {"on_each_member's_sign": {"agree": 4, "disagree": 0}, "on_each_pair's_order": {"agree": 3, "disagree": 0, "too_close_to_tell": 3}, "mean_difference": -3.78, "mean_absolute_difference_as_percent_of_the_mean_size": 4.2, "mean_absolute_difference_in_changes_between_members_as_percent_of_their_mean_size": null}, "r²SCAN-D4 against ωB97M-V": {"on_each_member's_sign": {"agree": 4, "disagree": 0}, "on_each_pair's_order": {"agree": 3, "disagree": 0, "too_close_to_tell": 3}, "mean_difference": -11.4, "mean_absolute_difference_as_percent_of_the_mean_size": 11.1, "mean_absolute_difference_in_changes_between_members_as_percent_of_their_mean_size": null}, "LC-ωPBE-D3(BJ) against ωB97M-V": {"on_each_member's_sign": {"agree": 4, "disagree": 0}, "on_each_pair's_order": {"agree": 3, "disagree": 0, "too_close_to_tell": 3}, "mean_difference": -0.25, "mean_absolute_difference_as_percent_of_the_mean_size": 1.0, "mean_absolute_difference_in_changes_between_members_as_percent_of_their_mean_size": null}, "ωB97M-V in C-PCM against ωB97M-V": {"on_each_member's_sign": {"agree": 4, "disagree": 0}, "on_each_pair's_order": {"agree": 3, "disagree": 0, "too_close_to_tell": 3}, "mean_difference": 5.9, "mean_absolute_difference_as_percent_of_the_mean_size": 5.8, "mean_absolute_difference_in_changes_between_members_as_percent_of_their_mean_size": null}}}]}